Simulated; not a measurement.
{"material": "P6₃/mmc InSe(0001) on R-3m La₂GeI₂(0001)", "family": "junctions of semiconductors and insulators", "design": {"substrate": "La2GeI2", "film": "InSe", "fit": 1}, "method": "One abrupt interface between two stoichiometric slabs in vacuum, at 0 K, with the film strained to the substrate. Indices are on the axes of each space group's standard setting. Each crystal was relaxed beforehand in r²SCAN+rVV10 in VASP. The learned potential PET-MAD ranked its faces and endings, and with D3 chose the arrangement, and but for magnetic metals and some other magnets set the film's thinning and inner displacements and each slab's far face, which DFT holds as they are. r²SCAN+rVV10 in our DFT code (PAW, 480 eV, dipole correction) relaxed up to 6 Å on each side of the interface, and the same atoms of each slab alone, for up to three pairs of endings. The values are those of the pair with the highest work of separation less the cost of its two cuts, which is the potential's less what the bare slabs gain in DFT. Band edges are those of the unstrained bulk crystals in HSE06, plus any spin–orbit shift from r²SCAN in VASP, lined up by the atoms' potentials in each slab's middle, and followed to the interface along any field there.", "check_against_measurements": {"summary": "The valence offsets were compared with published measurements on 103 pairs, whatever face was measured, and the conduction offsets on 40, many of them derived from measured gaps. They were 0.91 and 0.93 eV off (root mean square). Half of the valence offsets were within 0.38 eV, but 19 missed by over 1 eV, and the worst by 3.9 eV. Sorted afterwards, those with a face that is said to be made neutral by a partly filled plane, or with a warning of a field, did no better than predicting no change, and those with a gap of over 6 eV were about 1.2 eV off. The work and the dipole are unchecked. About a fifth of the library was added after this comparison: most of its magnets, ordered alloys and semimetals, every crystal of over 24 atoms, and those with Pr, Nd or a noble gas.", "properties": {"valence offset": {"bar": "missed, with a mean error in a change of 0.92 eV, against a bar of 0.35 and 1.76 for predicting no change", "least_change_taken_as_resolved": "0.95 eV"}, "conduction offset": {"bar": "missed, with a mean error in a change of 0.70 eV, against a bar of 0.35 and 1.42 for predicting no change", "least_change_taken_as_resolved": "0.95 eV"}}}, "known_limit": "Our DFT code often warns that a k-mesh, which is shifted off Γ, lacks the crystal's symmetry. For 107 bulk crystals with that warning, the HSE06 gaps were within 0.1 eV of VASP's. Its effect on the slabs is untested.", "warnings": ["Nothing tests how far the two crystals would react in time, or whether this interface could be grown. Other faces, endings or oxygen contents can give very different values."], "substrate": {"formula": "La2GeI2", "space_group": "R-3m", "lattice_lengths_A": [4.477, 4.477, 32.445], "face": "(0001)", "cells_in_the_ending": 1, "outer_planes_before_relaxing": "I, La at 2.1 Å", "on_the_relaxed_bare_face": "each element's outermost atom lies at a depth of 0.0 Å for I, 2.1 Å for La and 3.8 Å for Ge", "hse06_gap_eV": 0.64, "r2scan_rvv10_gap_without_spin_orbit_coupling_eV": 0.61, "spin_orbit_coupling_included": true, "bare_ionisation_energy_eV": 5.1, "bare_electron_affinity_eV": 4.47}, "film": {"formula": "InSe", "space_group": "P6_3/mmc", "lattice_lengths_A": [4.026, 4.026, 16.911], "face": "(0001)", "cells_in_the_ending": 1, "outer_planes_before_relaxing": "Se, In at 1.3 Å", "on_the_relaxed_bare_face": "each element's outermost atom lies at a depth of 0.0 Å for Se and 1.3 Å for In", "note": "The lattice lengths are the unstrained crystal's, and the bare levels the strained film's.", "hse06_gap_eV": 1.12, "r2scan_rvv10_gap_without_spin_orbit_coupling_eV": 0.81, "spin_orbit_coupling_included": true, "bare_ionisation_energy_eV": 5.63, "bare_electron_affinity_eV": 4.5}, "fit": "4 cells of InSe(0001) on 3 of La₂GeI₂(0001), with [2-1-10] along [10-10], in 52.1 Å² and 93 atoms; the film is strained by −3.7% and −3.7% in the plane and +2.2% along its normal", "values": {"valence_offset_eV": -0.5, "conduction_offset_eV": -0.01, "work_of_separation_J_per_m2": 0.19, "shortest_distance_across_A": 3.77, "interface_dipole_eV": 0.02, "alignment": "between types I and II, as the two conduction edges are nearly level"}, "standard_errors": {}, "definitions": {"valence_offset_eV": "The film's valence edge less the substrate's.", "conduction_offset_eV": "The film's conduction edge less the substrate's.", "work_of_separation_J_per_m2": "The energy to part the interface into two relaxed slabs, with the film still strained.", "shortest_distance_across_A": "The shortest distance between an atom of the substrate and one of the film.", "interface_dipole_eV": "How far joining raises the film's levels against the substrate's, from where a common vacuum level puts them."}, "search": ["the learned potential PET-MAD, with D3's dispersion, relaxed 32 placings, and has a work of separation of 0.18 J/m² for this one", "La₂GeI₂ ends, before relaxing and in one cell of its face, in I, La at 2.1 Å", "InSe ends, before relaxing and in one cell of its face, in Se, In at 1.3 Å"], "other_endings": [], "bonding": "shortest distance across 3.77 Å (Se–I, the film's atom first); contacts within 1.17 times their covalent radii and 0.7 Å of both atoms' shortest: none", "structure": {"cell_A": [[0.0, 7.755, 0.0], [-6.716, -3.877, 0.0], [0.0, 0.0, 69.12]], "symbols": "I La Ge La I I La Ge La I I La Ge La I I La Ge La I I La Ge La I I La Ge La I I La Ge La I I La Ge La I I La Ge La I Se In In Se Se In In Se Se In In Se Se In In Se Se In In Se Se In In Se Se In In Se Se In In Se Se In In Se Se In In Se Se In In Se Se In In Se", "substrate_atoms": 45, "positions_from_the_learned_potential_A": [[-2.24, 3.88, 6.83], [-2.24, 1.29, 8.91], [-4.48, 2.59, 10.58], [-2.24, 3.88, 12.27], [-2.24, 1.29, 14.33], [-4.48, 2.58, 17.67], [-4.48, 0.0, 19.73], [-2.24, 1.29, 21.41], [-4.48, 2.58, 23.08], [-4.48, 0.0, 25.15], [-2.24, 1.29, 28.49], [-4.48, 2.58, 30.55], [-4.48, 0.0, 32.22], [-2.23, 1.29, 33.92], [-4.47, 2.61, 35.96], [-4.48, 0.01, 6.83], [-4.48, -2.58, 8.91], [-0.0, 2.59, 10.58], [-4.48, -0.0, 12.27], [-4.48, 5.17, 14.33], [-0.0, 2.58, 17.67], [-6.72, 3.88, 19.73], [-4.48, 5.17, 21.41], [-0.0, 2.58, 23.08], [-6.72, 3.88, 25.15], [-4.48, 5.17, 28.49], [-6.72, -1.29, 30.55], [-0.01, 7.75, 32.22], [-4.48, -2.58, 33.9], [-6.7, -1.31, 35.98], [-0.0, 0.01, 6.83], [-0.0, 5.17, 8.91], [-2.24, -1.29, 10.58], [-0.0, 7.75, 12.27], [-6.72, 1.29, 14.33], [-2.24, 6.46, 17.67], [-2.24, 3.88, 19.73], [-6.72, 1.29, 21.41], [-2.24, 6.46, 23.08], [-2.24, 3.88, 25.15], [-0.0, 5.17, 28.49], [-2.24, 6.46, 30.55], [-2.24, 3.87, 32.22], [-6.71, 1.29, 33.92], [-2.26, 6.44, 35.97], [-1.24, 3.45, 62.29], [-0.12, 1.51, 60.94], [-0.12, 1.52, 58.16], [-1.24, 3.46, 56.81], [-0.12, 1.52, 53.65], [-1.24, 3.46, 52.3], [-1.24, 3.45, 49.52], [-0.12, 1.52, 48.17], [-1.24, 3.45, 45.0], [-0.12, 1.51, 43.65], [-0.12, 1.53, 40.87], [-1.26, 3.46, 39.53], [-1.24, -0.43, 62.29], [-0.12, 5.39, 60.94], [-0.12, 5.39, 58.16], [-1.24, -0.42, 56.81], [-0.12, 5.39, 53.65], [-1.24, -0.42, 52.3], [-1.24, -0.42, 49.52], [-0.12, 5.39, 48.17], [-1.24, -0.43, 45.0], [-0.12, 5.39, 43.66], [-0.13, 5.38, 40.89], [-1.23, -0.42, 39.54], [-4.6, 1.51, 62.29], [-3.48, -0.42, 60.94], [-3.48, -0.42, 58.16], [-4.59, 1.52, 56.81], [-3.48, -0.42, 53.65], [-4.6, 1.52, 52.3], [-4.6, 1.51, 49.52], [-3.48, -0.42, 48.17], [-4.6, 1.51, 45.0], [-3.48, -0.43, 43.66], [-3.47, -0.46, 40.88], [-4.6, 1.48, 39.55], [-4.6, -2.36, 62.29], [-3.48, 3.45, 60.94], [-3.48, 3.46, 58.16], [-4.59, -2.36, 56.81], [-3.48, 3.46, 53.65], [-4.6, -2.36, 52.3], [-4.6, -2.36, 49.52], [-3.48, 3.45, 48.17], [-4.6, -2.37, 45.0], [-3.48, 3.45, 43.66], [-3.5, 3.44, 40.88], [-4.6, -2.38, 39.51]], "relaxed_positions_A": [[-2.24, 3.88, 6.83], [-2.24, 1.29, 8.91], [-4.48, 2.59, 10.58], [-2.24, 3.88, 12.27], [-2.24, 1.29, 14.33], [-4.48, 2.58, 17.67], [-4.48, 0.0, 19.73], [-2.24, 1.29, 21.41], [-4.48, 2.58, 23.08], [-4.48, 0.0, 25.15], [-2.24, 1.29, 28.49], [-4.48, 2.58, 30.55], [-4.48, 0.0, 32.22], [-2.23, 1.29, 33.92], [-4.47, 2.61, 35.96], [-4.48, 0.01, 6.83], [-4.48, -2.58, 8.91], [-0.0, 2.59, 10.58], [-4.48, 0.0, 12.27], [-4.48, 5.17, 14.33], [0.0, 2.58, 17.67], [-6.72, 3.88, 19.73], [-4.48, 5.17, 21.41], [0.0, 2.58, 23.08], [-6.72, 3.88, 25.15], [-4.48, 5.17, 28.49], [-6.72, -1.29, 30.55], [-0.01, 7.75, 32.22], [-4.48, -2.58, 33.9], [-6.7, -1.31, 35.98], [-0.0, 0.01, 6.83], [-0.0, 5.17, 8.91], [-2.24, -1.29, 10.58], [0.0, 7.75, 12.27], [-6.72, 1.29, 14.33], [-2.24, 6.46, 17.67], [-2.24, 3.88, 19.73], [-6.72, 1.29, 21.41], [-2.24, 6.46, 23.08], [-2.24, 3.88, 25.15], [0.0, 5.17, 28.49], [-2.24, 6.46, 30.55], [-2.24, 3.87, 32.22], [-6.71, 1.29, 33.92], [-2.26, 6.44, 35.97], [-1.24, 3.45, 62.29], [-0.12, 1.51, 60.94], [-0.12, 1.52, 58.16], [-1.24, 3.46, 56.81], [-0.12, 1.52, 53.65], [-1.24, 3.46, 52.3], [-1.24, 3.45, 49.52], [-0.12, 1.52, 48.17], [-1.24, 3.45, 45.0], [-0.12, 1.51, 43.65], [-0.12, 1.53, 40.87], [-1.26, 3.46, 39.53], [-1.24, -0.43, 62.29], [-0.12, 5.39, 60.94], [-0.12, 5.39, 58.16], [-1.24, -0.42, 56.81], [-0.12, 5.39, 53.65], [-1.24, -0.42, 52.3], [-1.24, -0.42, 49.52], [-0.12, 5.39, 48.17], [-1.24, -0.43, 45.0], [-0.12, 5.39, 43.66], [-0.13, 5.38, 40.89], [-1.23, -0.42, 39.54], [-4.6, 1.51, 62.29], [-3.48, -0.42, 60.94], [-3.48, -0.42, 58.16], [-4.59, 1.52, 56.81], [-3.48, -0.42, 53.65], [-4.6, 1.52, 52.3], [-4.6, 1.51, 49.52], [-3.48, -0.42, 48.17], [-4.6, 1.51, 45.0], [-3.48, -0.43, 43.66], [-3.47, -0.46, 40.88], [-4.6, 1.48, 39.55], [-4.6, -2.36, 62.29], [-3.48, 3.45, 60.94], [-3.48, 3.46, 58.16], [-4.59, -2.36, 56.81], [-3.48, 3.46, 53.65], [-4.6, -2.36, 52.3], [-4.6, -2.36, 49.52], [-3.48, 3.45, 48.17], [-4.6, -2.37, 45.0], [-3.48, 3.45, 43.66], [-3.5, 3.44, 40.88], [-4.6, -2.38, 39.51]], "largest_force_eV_per_A": 0.059}, "run_times": ["structure search with the learned potential PET-MAD and D3 (93 atoms): 84 s on 16 vCPUs (AMD EPYC).", "r²SCAN+rVV10 potentials and edges of a bulk crystal in our DFT code, 2 runs (5 to 8 atoms): 5 to 8 s each on 16 vCPUs (AMD EPYC, Intel Xeon).", "HSE06 band edges of a bulk crystal in our DFT code, 2 runs (5 to 8 atoms): 9 to 14 s each on 16 vCPUs (AMD EPYC, Intel Xeon).", "r²SCAN+rVV10 relaxation of a slab in our DFT code, 3 runs (45 to 93 atoms): 104 to 393 s each on 16 vCPUs (Intel Xeon).", "r²SCAN+rVV10 single point of a slab in our DFT code, 3 runs (45 to 93 atoms): 91 to 402 s each on 16 vCPUs (Intel Xeon)."]}